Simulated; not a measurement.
{"property": "nucleation of a metal on a surface: a small cluster, flat against heaped", "metal": "Pd", "atoms": 6, "substrate": "bare β-Si₃N₄(0001)", "series": ["Pd clusters on bare β-Si₃N₄(0001), by the number of atoms", "Clusters of 6 atoms on bare β-Si₃N₄(0001), by the metal", "Clusters of 6 Pd atoms, by the substrate"], "slab": "The slab was cut from the bulk crystal, with five atomic planes. Its lowest layers are held at the bulk's places, and their cut bonds are capped with H. Its top was annealed with the learned potential PET-MAD-S 1.6, and r²SCAN+rVV10 then chose among several forms. Its cell has 123 atoms. This is the cleaved face, whose threefold Si and twofold N atoms have states in the gap. The crystal's own narrow channels run straight through the slab, to its held back. So a structure in which the slab's atoms have moved far can count some of that gain as binding.", "method": "Plane-wave PAW DFT, with a dipole correction, a 2×2 k-mesh and 0.03 eV of Gaussian smearing, from which the energies are extrapolated to none. r²SCAN+rVV10 (cutoff 510 eV) chose the structures. PBEsol (510 eV) and rev-vdW-DF2 (510 eV) relaxed those again wherever they give a value, with no wider search. All are on r²SCAN+rVV10's lattice. HSE06+D3(BJ) (510 eV) gives single points on r²SCAN+rVV10's structures. In the DFT code each final energy had a search for lower electronic states with collinear spins, which doesn't try every magnetic order. There is no spin–orbit, zero-point or thermal term, and no vibrations were calculated. The free atom is in each method's lowest state, which needn't be the real atom's.", "search": "The learned potentials PET-MAD-S v1.6.0 and PET-OMat-S v1.0.0 (with D3) and a third one relaxed 550 random, grown and altered starts, and any that split or came within 4.3 Å of its periodic image was dropped. r²SCAN+rVV10 at 450 eV on a 1×1 k-mesh shifted off Γ began to relax 21 of their low structures, and went on with 7, of which 3 had the full settings. A potential also chose some of the relaxations' steps, but every structure here ends on DFT's own forces (at most 0.06 eV/Å, or 0.08 in the other relaxed methods).", "definitions": "A cluster is heaped if an atom sits on top of others, or stands over 1.2 Å above one and clearly further from the slab, so an upright one counts. Any other is called flat, and can be tilted, puckered or even three-dimensional. Either may be a saddle. One under which a bond of the slab has parted counts apart, as reacted. Reactions, alloying and defects weren't searched for. But for their difference, the energies are of the lower of flat and heaped, and a positive binding is a gain.", "known_errors": "This method missed our own marks against measurements. In r²SCAN+rVV10, dimers' binding on metals had a median error of 47% (0.09 eV; always guessing the measured median gives 34%), too strong in 6 of 14, with the right sign in 10 of 11 changes over 0.1 eV. Lone atoms' binding, nearly all on metals, had a median error of 26% (0.53 eV; always guessing the measured median gives 15%), too strong in 21 of 26, with the right sign in 48 of 62 changes over 0.1 eV. Whether the flat cluster of six is the lower gave the observed wetting in 50 of 59 pairs, and wrongly said 'wets' in 9 and 'does not wet' in 0, while guessing that metals alone are wetted gets 50. No nitride, silica or passivated face was among these. A search of twice the effort from another seed, on 25 random pairs of this sort, ended over 0.1 eV lower for 8 of 129 structures and as much higher for 1 (by at most 1.2 eV, or 11% of that one's binding against free atoms). It found 6 forms that the first hadn't, and missed 3. With a denser mesh (and a metal one layer thicker) or a wider sheet, the binding per atom of 12 clusters of four against free atoms moved by at most 0.09 eV (2%). Heaped less flat moved by at most 0.11 eV (10% of its mean size), but for one case whose new search missed the lowest heap, by 2.0 eV.", "doubts": ["Bulk Pd is magnetic in r²SCAN+rVV10, which the real metal isn't.", "Some of these results are doubtful; see the notes after them."], "note": "Its flat form's atoms differ in height by 0.9 Å, so that form isn't a level layer.", "energies_eV": {"heaped less flat, for the whole cluster (positive if flat is lower)": {"r²SCAN+rVV10": 1.93, "PBEsol": 1.72, "rev-vdW-DF2": 1.78, "HSE06+D3(BJ)": 2.29}, "binding per atom, against lone adatoms": {"r²SCAN+rVV10": -0.06, "PBEsol": -0.2, "rev-vdW-DF2": -0.1, "HSE06+D3(BJ)": -0.01}, "binding of the last atom, against a lone adatom": {"r²SCAN+rVV10": -0.01, "PBEsol": -0.2, "rev-vdW-DF2": -0.1}, "energy per atom over the bulk metal": {"r²SCAN+rVV10": 0.16, "PBEsol": 0.13, "rev-vdW-DF2": 0.08}, "binding per atom, against free atoms": {"r²SCAN+rVV10": 4.28, "PBEsol": 4.31, "rev-vdW-DF2": 3.95, "HSE06+D3(BJ)": 3.74}, "binding against two clusters, of 4 and 2 atoms": {"r²SCAN+rVV10": -0.32, "PBEsol": -0.42, "rev-vdW-DF2": -0.3, "HSE06+D3(BJ)": -0.49}, "binding against two clusters, of 3 and 3 atoms": {"r²SCAN+rVV10": -0.84, "PBEsol": -0.7, "rev-vdW-DF2": -0.77}}, "agreement_on_the_sign": {"heaped less flat, for the whole cluster (positive if flat is lower)": "all 4 methods agree", "binding per atom, against lone adatoms": "too close to tell, as a value is within 0.04 eV of zero"}, "structures_in_r²SCAN+rVV10": {"surface_cell_ang": [[13.16, 0.0], [-6.58, 11.4]], "flat": {"shape": "planar", "raised_atoms": 0, "distances_between_neighbours_ang": [2.63, 2.7, 2.76, 2.9, 3.1], "each_atom's_nearest_in_the_slab_ang": ["N 2.14, Si 2.29", "N 2.04, Si 2.32", "N 2.20, N 2.21, Si 2.38", "N 2.24, Si 2.33, N 2.37, N 2.52", "N 2.09, Si 2.31", "N 2.03, Si 2.32"], "heights_over_the_clean_slab's_highest_atom_but_H_ang": [0.74, 1.19, 0.71, 0.33, 1.05, 1.14], "largest_move_of_a_slab_atom_but_H_ang": 0.37, "bader_charge_e": -0.61, "atoms'_Hirshfeld_moments_muB": [0.0, 0.0, 0.0, 0.0, 0.0, 0.0], "moment_of_the_cell_muB": 0.0, "highest_filled_and_lowest_empty_level_on_the_mesh_from_the_vacuum_eV": [-4.92, -4.08], "binding_within_the_cluster_lifted_off_and_frozen_eV": 6.37, "binding_of_that_frozen_cluster_to_the_slab_eV": 19.28, "distance_to_its_periodic_image_ang": 5.8, "atoms_from_its_middle_ang": ["Pd 0.21 3.32 -0.12", "Pd -0.05 0.74 0.33", "Pd -2.77 -0.15 -0.15", "Pd 0.89 -4.48 -0.53", "Pd -1.16 -2.78 0.19", "Pd 2.89 3.35 0.28"], "nearest_slab_atoms_ang": ["N 2.84 1.88 -1.11", "N -1.42 1.31 -1.08", "N 0.37 -2.24 -1.14", "N 0.51 5.20 -1.10", "N -3.72 -1.92 -1.08", "N 2.71 -5.65 -1.09", "Si -1.84 3.02 -1.08", "Si -1.84 -4.55 -1.11", "Si 2.18 5.03 -1.16", "Si 1.77 0.56 -1.09", "Si 2.05 -2.55 -1.12", "Si -4.38 1.28 -1.15", "N -1.05 -6.01 -1.06", "Si -3.27 -1.11 -2.57", "N -3.88 0.50 -2.64", "N -1.55 -0.95 -2.64", "Si -0.54 -2.33 -2.61", "Si 3.40 2.68 -2.54", "N 2.68 -3.27 -2.57", "N -1.57 -3.70 -2.62", "Si 2.07 -7.14 -1.34", "Si -0.84 0.60 -2.60", "N 2.73 4.29 -2.62", "N -1.54 3.88 -2.56", "N 0.88 0.46 -2.59", "Si -0.48 5.28 -2.50", "Si 3.33 -4.89 -2.49", "N -3.60 2.89 -0.86", "N -3.63 -4.78 -0.86"]}, "heaped": {"shape": "three-dimensional", "raised_atoms": 1, "distances_between_neighbours_ang": [2.61, 2.62, 2.63, 2.65, 2.66, 2.91, 3.27], "each_atom's_nearest_in_the_slab_ang": ["N 2.20, N 2.34, Si 2.53", "N 2.02", "N 2.19, N 2.20, Si 2.38", "N 2.21, Si 2.36, N 2.43, N 2.46", "N 2.02", "N 3.72"], "heights_over_the_clean_slab's_highest_atom_but_H_ang": [0.34, 1.2, 0.64, 0.32, 1.14, 2.79], "largest_move_of_a_slab_atom_but_H_ang": 0.41, "bader_charge_e": -0.14, "atoms'_Hirshfeld_moments_muB": [0.0, 0.0, 0.0, 0.0, 0.0, 0.0], "moment_of_the_cell_muB": 0.0, "highest_filled_and_lowest_empty_level_on_the_mesh_from_the_vacuum_eV": [-5.05, -4.46], "binding_within_the_cluster_lifted_off_and_frozen_eV": 8.42, "binding_of_that_frozen_cluster_to_the_slab_eV": 15.3, "distance_to_its_periodic_image_ang": 7.3, "atoms_from_its_middle_ang": ["Pd 1.27 3.90 -0.73", "Pd 0.53 1.53 0.13", "Pd -2.16 0.60 -0.43", "Pd 1.49 -3.82 -0.75", "Pd -0.36 -2.09 0.07", "Pd -0.77 -0.11 1.72"], "nearest_slab_atoms_ang": ["N 0.94 -1.53 -1.37", "N -0.79 2.07 -1.30", "N -3.19 -1.13 -1.30", "N 1.05 6.00 -1.34", "N 3.32 -4.93 -1.32", "Si 2.34 1.27 -1.33", "N 3.20 2.70 -1.31", "Si -1.24 -3.79 -1.30", "Si 2.62 -1.83 -1.31", "Si -3.80 2.06 -1.36", "N -0.45 -5.25 -1.28", "Si -1.19 3.76 -1.29", "Si 2.69 5.91 -1.47", "Si -2.72 -0.37 -2.79", "N -3.30 1.25 -2.84", "N -0.99 -0.21 -2.84", "Si 2.66 -6.41 -1.55", "Si 0.02 -1.58 -2.82", "N 3.25 -2.53 -2.79", "Si -0.26 1.33 -2.82", "N -1.02 -2.95 -2.82", "N -0.95 4.62 -2.78", "N 1.44 1.12 -2.83", "Si 3.90 -4.14 -2.72", "N 3.34 5.07 -2.80", "Si 0.08 6.04 -2.74", "N -2.98 3.64 -1.07", "Si 3.92 3.42 -2.69", "N 1.50 -6.50 -2.80"]}}, "states_in_HSE06+D3(BJ)": {"flat": {"moment_of_the_cell_muB": 0.0, "highest_filled_and_lowest_empty_level_on_the_mesh_from_the_vacuum_eV": [-5.28, -3.68]}, "heaped": {"moment_of_the_cell_muB": 0.0, "highest_filled_and_lowest_empty_level_on_the_mesh_from_the_vacuum_eV": [-5.38, -4.07]}, "clean slab": {"band_edges_from_the_vacuum_on_a_3x3_mesh_through_Gamma_eV": [-6.75, -3.02]}, "D3's_part_of_heaped_less_flat_which_can_jump_with_coordination_eV": 0.16}, "lone_adatom": {"binding_against_the_free_atom_eV": {"r²SCAN+rVV10": 4.34, "PBEsol": 4.52, "rev-vdW-DF2": 4.05, "HSE06+D3(BJ)": 3.76}, "in_r²SCAN+rVV10": {"each_atom's_nearest_in_the_slab_ang": ["N 2.20, N 2.34, N 2.45, Si 2.46, Si 2.47"], "heights_over_the_clean_slab's_highest_atom_but_H_ang": [0.21], "largest_move_of_a_slab_atom_but_H_ang": 0.29, "bader_charge_e": 0.11, "atoms'_Hirshfeld_moments_muB": [0.0], "moment_of_the_cell_muB": 0.0, "highest_filled_and_lowest_empty_level_on_the_mesh_from_the_vacuum_eV": [-6.0, -3.95]}}, "free_atom's_unpaired_electrons": {"r²SCAN+rVV10": 0.0, "PBEsol": 0.0, "rev-vdW-DF2": 0.0, "HSE06+D3(BJ)": 0.0}, "bulk_metal_cohesive_energy_eV": {"r²SCAN+rVV10": 4.44, "PBEsol": 4.44, "rev-vdW-DF2": 4.02}, "clean_slab_in_r²SCAN+rVV10": {"band_edges_from_the_vacuum_on_a_3x3_mesh_through_Gamma_eV": [-6.19, -3.34]}, "other_runs": "Those of the lone adatom, the clean slab and the other references are in this pair's record of two atoms, and each smaller cluster's in its own.", "notes_on_the_results": {"doubts": ["With 6 Pd a learned potential gave a lower structure that came too near its periodic image, such as an endless chain, so a larger cell may hold a lower and longer shape."]}, "run_times": ["relaxations with a learned potential, and not DFT, 5 runs (129 atoms): 1 to 32 s each on one shared H100.", "search for a cluster's structures on the learned potential PET-MAD-S v1.6.0 (129 atoms): 2,239 s on 8 vCPUs (AMD EPYC).", "search for a cluster's structures on the learned potential PET-OMat-S v1.0.0 (129 atoms): 571 s on 8 vCPUs (AMD EPYC).", "r²SCAN+rVV10 points of a first look at a cluster, in the DFT code, 9 runs (129 atoms): 136 to 351 s each on 8 vCPUs (AMD EPYC 9755, Intel Xeon).", "r²SCAN+rVV10 points of a first look at a cluster (first steps chosen on PET-MAD-S v1.6.0, corrected to them), in the DFT code, 6 runs (129 atoms): 140 to 351 s each on 8 vCPUs (AMD EPYC 9755, Intel Xeon).", "r²SCAN+rVV10 points of a first look at a cluster (first steps chosen on PET-OMat-S v1.0.0, corrected to them), in the DFT code, 6 runs (129 atoms): 121 to 467 s each on 8 vCPUs (AMD EPYC 9755, Intel Xeon).", "r²SCAN+rVV10 points that relax a cluster, in the DFT code, 6 runs (129 atoms): 62 to 790 s each on 8 vCPUs (AMD EPYC, Intel Xeon).", "r²SCAN+rVV10 points that relax a cluster (first steps chosen on PET-MAD-S v1.6.0, corrected to them), in the DFT code (129 atoms): 495 s on 8 vCPUs (Intel Xeon).", "r²SCAN+rVV10 points that relax a cluster, with the search for lower states, in the DFT code, 3 runs (129 atoms): 445 to 818 s each on 16 vCPUs (AMD EPYC, Intel Xeon).", "PBEsol points that relax a cluster, with the search for lower states, in the DFT code, 2 runs (129 atoms): 203 to 254 s each on 16 vCPUs (AMD EPYC).", "rev-vdW-DF2 points that relax a cluster, with the search for lower states, in the DFT code, 2 runs (129 atoms): 206 to 252 s each on 16 vCPUs (AMD EPYC).", "HSE06+D3(BJ) single point of a cluster on its slab, with the search for lower states, in the DFT code, 2 runs (129 atoms): 57 to 63 s each on one H100.", "r²SCAN+rVV10 single points of a cluster lifted off its slab, with the search for lower states, in the DFT code, 2 runs (6 atoms): 410 to 1,478 s each on 8 vCPUs (Intel Xeon)."]}